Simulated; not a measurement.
{"formula": "La2Sc2Si2C", "space_group": "I4/mmm", "property": "Bader charges", "method": {"name": "r²SCAN, with Bader's analysis of the density", "program": "our DFT code", "known_error": "In our tests on over 100 crystals, our DFT code's and VASP's mean charges of an element differed by 0.01 e in the median, and by about 0.3 e at most, in perchlorates, where our DFT code's match a calculation with all the electrons."}, "notes": ["A Bader charge is not an oxidation state: in a salt it's usually smaller, and in an alloy it also counts how the atoms share the space.", "Our own script averages the atoms' charges, and gives any maximum of the density on a bond between two like atoms of a non-metal or metalloid to those atoms.", "Electrons between the atoms, as in an electride, count as an atom's unless the density has a maximum there."], "values": {"mean_charges_e": {"La": 1.48, "Sc": 1.61, "Si": -2.04, "C": -2.11}, "mean_basin_volumes_Å3": {"La": 24.9, "Sc": 10.9, "Si": 36.1, "C": 16.4}}, "structure": {"cell": {"a": 4.478, "c": 15.977}, "sites": [["La", "4e", 0, 0, 0.1642], ["Sc", "4c", 0, 0.5, 0], ["Si", "4e", 0, 0, 0.3766], ["C", "2a", 0, 0, 0]], "relaxed_in": "r²SCAN", "starting_structure": "a guess, made by putting other elements into another crystal's structure, and relaxing or resizing it with learned potentials"}, "ground_state": {"method": "r²SCAN", "program": "our DFT code", "energy_above_hull_meV_per_atom": 0, "magnetic_order": "none"}, "run_times": {"this_property": ["Our DFT code, r²SCAN single point with Bader charges (7 atoms, 512 k-points): 13 s on 4 vCPUs (AMD EPYC)."]}}